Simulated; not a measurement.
{"formula": "Ni8Au", "space_group": "I4/mmm", "property": "magnetic ground state among collinear orders", "method": {"name": "r²SCAN", "program": "dft", "known_error": "On metals of V to Ni other than oxides and halides in our tests, it told rightly whether a magnet has a net moment or is an antiferromagnet in 82 of 96, made strong magnets' net moments 14% too large on average, and gave moments to 13 of 22 that have no magnetic order. Its competing phases and elements may have used any of our builds. Put on one zero, their energies agreed within 0.13 meV per atom in nine of ten, but about one magnetic run in fifty ended in another state."}, "notes": ["The moments are spins alone, and a site's is that within a sphere whose radius is about 0.4 of its atom's shortest bond.", "A label such as Ni1 counts that element's sites, in the structure's order.", "The values with spin–orbit coupling rest on a further run, with no atom moved and the spins started along c. All the others leave it out.", "Moments that are too large can reverse the polarisation's sign, as they do in iron.", "In our tests r²SCAN made most magnetic metals' net moments too large, a few by over half. A weak moment can be several times too large, and even a large one may not be real."], "caution": "Some of these results are doubtful; see the notes after them.", "structure": {"cell": {"a": 7.58, "c": 3.547}, "sites": [["Ni", "8h", 0.325, 0.325, 0], ["Ni", "8i", 0.3408, 0, 0], ["Au", "2a", 0, 0, 0]], "relaxed_in": "r²SCAN", "starting_structure": "a guess, made by putting other elements into a known structure and scaling its cell"}, "values": {"magnetic_order": "ferromagnetic", "kind_of_order_is_decided_in_this_method": true, "net_moment_μB_per_formula_unit": 5.81, "magnetisation_T": 0.66, "site_moments_μB": {"Ni1": 0.77, "Ni2": 0.81, "Au": 0.06}, "spin_polarisation_at_fermi_level_percent": -78, "with_spin_orbit": {"sizes_of_spin_moments_μB": {"Ni": 0.8}, "net_spin_moment_μB_per_formula_unit": 5.87}, "without_it_on_the_same_k_points": {"sizes_of_spin_moments_μB": {"Ni": 0.8}, "net_spin_moment_μB_per_formula_unit": 5.88}, "list_of_orders": [{"order": "parallel spins", "energy_meV_per_magnetic_atom": 0}, {"order": "spins opposed in none of the Ni1–Ni1 pairs at 2.39 Å, all of the Ni2–Ni2 pairs at 2.41 Å, half at 2.46 Å and half at 3.65 Å", "energy_meV_per_magnetic_atom": 60}, {"order": "spins opposed in none of the Ni2–Ni2 pairs at 2.41 Å, none at 2.46 Å and all at 3.65 Å (0.9 μB on only half of the Ni)", "energy_meV_per_magnetic_atom": 63}, {"order": "spins opposed in all of the Ni1–Ni1 pairs at 2.39 Å, none of the Ni2–Ni2 pairs at 2.41 Å, all at 2.46 Å and none at 3.65 Å (0.3 to 0.6 μB on Ni)", "energy_meV_per_magnetic_atom": 98}]}, "ground_state": {"method": "r²SCAN", "program": "dft", "energy_above_hull_meV_per_atom": 59}, "notes_on_the_results": {"notes": ["By their coarse meshes of k-points, the list's energies can be several meV off.", "The polarisation is averaged over about 0.1 eV, and is negative since it favours the minority spin.", "This is the lowest state found from 11 collinear starts. The list's distances and energies, per Ni, are from rougher runs with fewer k-points, on the structure relaxed from parallel spins. With the two compared states relaxed and with the full k-points, the best other state lies 57 meV per Ni higher. The list leaves out further states, from +66 up."]}}